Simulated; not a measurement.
{"material": "I-42m Cu₂ZnGeS₄(001) on Pca2₁ ZrO₂(100)", "family": "junctions of semiconductors and insulators", "design": {"substrate": "ZrO2 Pca2_1", "film": "Cu2ZnGeS4", "fit": 1}, "method": "One abrupt interface between two stoichiometric slabs in vacuum, at 0 K, with the film strained to the substrate. Indices are on the axes of each space group's standard setting. Each crystal was relaxed beforehand in r²SCAN+rVV10 in VASP. The learned potential PET-MAD ranked its faces and endings, and with D3 chose the arrangement, and but for magnetic metals and some other magnets set the film's thinning and inner displacements and each slab's far face, which DFT holds as they are. r²SCAN+rVV10 in our DFT code (PAW, 480 eV, dipole correction) relaxed up to 6 Å on each side of the interface, and the same atoms of each slab alone, for up to three pairs of endings. The values are those of the pair with the highest work of separation less the cost of its two cuts, which is the potential's less what the bare slabs gain in DFT. Band edges are those of the unstrained bulk crystals in HSE06, plus any spin–orbit shift from r²SCAN in VASP, lined up by the atoms' potentials in each slab's middle, and followed to the interface along any field there.", "check_against_measurements": {"summary": "The valence offsets were compared with published measurements on 103 pairs, whatever face was measured, and the conduction offsets on 40, many of them derived from measured gaps. They were 0.91 and 0.93 eV off (root mean square). Half of the valence offsets were within 0.38 eV, but 19 missed by over 1 eV, and the worst by 3.9 eV. Sorted afterwards, those with a face that is said to be made neutral by a partly filled plane, or with a warning of a field, did no better than predicting no change, and those with a gap of over 6 eV were about 1.2 eV off. The work and the dipole are unchecked. About a fifth of the library was added after this comparison: most of its magnets, ordered alloys and semimetals, every crystal of over 24 atoms, and those with Pr, Nd or a noble gas.", "properties": {"valence offset": {"bar": "missed, with a mean error in a change of 0.92 eV, against a bar of 0.35 and 1.76 for predicting no change", "least_change_taken_as_resolved": "0.95 eV"}, "conduction offset": {"bar": "missed, with a mean error in a change of 0.70 eV, against a bar of 0.35 and 1.42 for predicting no change", "least_change_taken_as_resolved": "0.95 eV"}}}, "warnings": ["Nothing tests how far the two crystals would react in time, or whether this interface could be grown. Other faces, endings or oxygen contents can give very different values."], "caution": "Some of these results are doubtful; see the notes after them.", "substrate": {"formula": "ZrO2", "space_group": "Pca2_1", "lattice_lengths_A": [5.272, 5.064, 5.085], "face": "(100)", "cells_in_the_ending": 1, "outer_planes_before_relaxing": "O, O at 0.5 Å, Zr at 1.1 Å, Zr at 1.4 Å (the cut goes through a plane of O₂, and leaves it partly filled, with O)", "on_the_relaxed_bare_face": "each element's outermost atom lies at a depth of 0.0 Å for O and 0.9 Å for Zr", "hse06_gap_eV": 5.5, "r2scan_rvv10_gap_without_spin_orbit_coupling_eV": 4.39, "spin_orbit_coupling_included": true, "bare_ionisation_energy_eV": 8.54, "bare_electron_affinity_eV": 3.04}, "film": {"formula": "Cu2ZnGeS4", "space_group": "I-42m", "lattice_lengths_A": [5.262, 5.262, 10.58], "face": "(001)", "cells_in_the_ending": 1, "outer_planes_before_relaxing": "Cu, S₂ at 1.3 Å, ZnGe at 2.6 Å (the cut goes through a plane of Cu₂, and leaves it partly filled, with Cu)", "on_the_relaxed_bare_face": "each element's outermost atom lies at a depth of 0.0 Å for Cu, 0.3 Å for S, 1.7 Å for Zn and 1.8 Å for Ge", "note": "The lattice lengths are the unstrained crystal's, and the bare levels the strained film's.", "hse06_gap_eV": 1.66, "r2scan_rvv10_gap_without_spin_orbit_coupling_eV": 0.8, "spin_orbit_coupling_included": true, "bare_ionisation_energy_eV": 5.3, "bare_electron_affinity_eV": 3.64}, "fit": "1 cell of Cu₂ZnGeS₄(001) on 1 of ZrO₂(100), with [100] along [010], in 25.8 Å² and 82 atoms; the film is strained by −3.4% and −3.8% in the plane and +4.5% along its normal", "values": {"valence_offset_eV": 3.42, "conduction_offset_eV": -0.42, "work_of_separation_J_per_m2": 0.91, "shortest_distance_across_A": 2.0, "interface_dipole_eV": 0.18, "alignment": "straddling (type I), with the lower conduction edge in Cu₂ZnGeS₄ and the higher valence edge in Cu₂ZnGeS₄"}, "standard_errors": {}, "definitions": {"valence_offset_eV": "The film's valence edge less the substrate's.", "conduction_offset_eV": "The film's conduction edge less the substrate's.", "work_of_separation_J_per_m2": "The energy to part the interface into two relaxed slabs, with the film still strained.", "shortest_distance_across_A": "The shortest distance between an atom of the substrate and one of the film.", "interface_dipole_eV": "How far joining raises the film's levels against the substrate's, from where a common vacuum level puts them."}, "search": ["the learned potential PET-MAD, with D3's dispersion, relaxed 32 placings, and has a work of separation of 1.00 J/m² for this one", "ZrO₂ ends, before relaxing and in one cell of its face, in O, O at 0.5 Å, Zr at 1.1 Å, Zr at 1.4 Å (the cut goes through a plane of O₂, and leaves it partly filled, with O)", "Cu₂ZnGeS₄ ends, before relaxing and in one cell of its face, in Cu, S₂ at 1.3 Å, ZnGe at 2.6 Å (the cut goes through a plane of Cu₂, and leaves it partly filled, with Cu)"], "other_endings": [], "bonding": "shortest distance across 2.00 Å (Cu–O, the film's atom first); contacts within 1.17 times their covalent radii and 0.7 Å of both atoms' shortest: Cu–O 7.8 per nm² at 2.00–2.25 Å, S–Zr 3.9 per nm² at 3.26 Å", "structure": {"cell_A": [[5.064, 0.0, 0.0], [0.0, 5.085, 0.0], [0.0, 0.0, 60.48]], "symbols": "O O Zr Zr O O O O Zr Zr O O O O Zr Zr O O O O Zr Zr O O O O Zr Zr O O O O Zr Zr O O O O Zr Zr O O Cu S S Zn Ge S S Cu Cu S S Zn Ge S S Cu Cu S S Zn Ge S S Cu Cu S S Zn Ge S S Cu Cu S S Zn Ge S S Cu", "substrate_atoms": 42, "positions_from_the_learned_potential_A": [[0.03, 3.84, 7.66], [2.51, 1.14, 7.84], [1.22, 2.55, 8.6], [3.83, 5.04, 8.76], [2.74, 3.48, 9.46], [0.1, 1.27, 9.72], [0.11, 3.8, 10.25], [2.77, 0.86, 10.58], [3.85, 2.54, 11.2], [1.19, 5.06, 11.49], [2.21, 3.31, 12.08], [4.89, 1.26, 12.5], [4.88, 3.8, 12.82], [2.17, 0.71, 13.3], [1.18, 2.55, 13.83], [3.88, 0.01, 14.16], [2.89, 3.25, 14.69], [0.19, 1.27, 15.22], [0.19, 3.81, 15.4], [2.89, 0.71, 15.93], [3.88, 2.55, 16.47], [1.18, 0.01, 16.79], [2.17, 3.25, 17.33], [4.87, 1.27, 17.86], [4.87, 3.81, 18.04], [2.17, 0.71, 18.57], [1.18, 2.55, 19.1], [3.88, 0.01, 19.43], [2.89, 3.25, 19.96], [0.18, 1.27, 20.47], [0.17, 3.81, 20.77], [2.86, 0.77, 21.19], [3.85, 2.53, 21.76], [1.19, 0.02, 22.04], [2.25, 3.4, 22.65], [4.97, 1.3, 23.04], [4.91, 3.84, 23.54], [2.38, 0.96, 23.8], [1.23, 2.52, 24.42], [3.88, 0.05, 24.72], [2.53, 3.72, 25.4], [0.16, 1.24, 25.61], [1.31, 4.92, 52.82], [2.82, 3.53, 52.5], [4.88, 1.23, 52.49], [1.32, 2.39, 51.13], [3.85, 4.93, 51.07], [0.04, 3.7, 49.68], [2.6, 1.08, 49.68], [3.85, 2.39, 48.34], [1.32, 4.94, 48.31], [0.07, 1.15, 46.95], [2.55, 3.62, 46.95], [3.84, 4.93, 45.55], [1.31, 2.38, 45.56], [2.55, 1.15, 44.16], [0.08, 3.63, 44.16], [1.32, 4.93, 42.79], [3.85, 2.39, 42.79], [2.61, 3.69, 41.42], [0.01, 1.08, 41.42], [1.31, 2.38, 40.03], [3.84, 4.93, 40.03], [0.02, 3.69, 38.63], [2.62, 1.09, 38.63], [3.85, 2.39, 37.26], [1.31, 4.93, 37.26], [0.07, 1.15, 35.89], [2.55, 3.62, 35.9], [3.84, 4.93, 34.5], [1.31, 2.38, 34.5], [2.55, 1.15, 33.11], [0.08, 3.63, 33.11], [1.32, 4.93, 31.73], [3.85, 2.38, 31.72], [2.6, 3.69, 30.37], [0.04, 1.09, 30.37], [1.32, 2.39, 28.93], [3.86, 4.93, 28.98], [4.92, 3.57, 27.61], [2.72, 1.15, 27.6], [1.29, 4.86, 26.58]], "relaxed_positions_A": [[0.03, 3.84, 7.66], [2.51, 1.14, 7.84], [1.22, 2.55, 8.6], [3.83, 5.04, 8.76], [2.74, 3.48, 9.46], [0.1, 1.27, 9.72], [0.11, 3.8, 10.25], [2.77, 0.86, 10.58], [3.85, 2.54, 11.2], [1.19, 5.06, 11.49], [2.21, 3.31, 12.08], [4.89, 1.26, 12.5], [4.88, 3.8, 12.82], [2.17, 0.71, 13.3], [1.18, 2.55, 13.83], [3.88, 0.01, 14.16], [2.89, 3.25, 14.69], [0.19, 1.27, 15.22], [0.19, 3.81, 15.4], [2.89, 0.71, 15.93], [3.88, 2.55, 16.47], [1.18, 0.01, 16.79], [2.17, 3.25, 17.33], [4.87, 1.27, 17.86], [4.87, 3.81, 18.04], [2.17, 0.71, 18.57], [1.18, 2.55, 19.1], [3.88, 0.01, 19.43], [2.89, 3.25, 19.96], [0.19, 1.27, 20.45], [0.17, 3.82, 20.76], [2.87, 0.76, 21.18], [3.86, 2.53, 21.77], [1.21, 0.01, 22.05], [2.24, 3.37, 22.63], [4.98, 1.28, 23.03], [4.91, 3.83, 23.53], [2.38, 0.95, 23.79], [1.22, 2.51, 24.43], [3.89, 0.06, 24.73], [2.56, 3.69, 25.35], [0.18, 1.23, 25.61], [1.29, 4.9, 52.81], [2.8, 3.52, 52.48], [4.86, 1.22, 52.48], [1.3, 2.37, 51.11], [3.83, 4.92, 51.06], [0.02, 3.68, 49.67], [2.58, 1.07, 49.67], [3.83, 2.38, 48.33], [1.3, 4.92, 48.3], [0.05, 1.14, 46.94], [2.53, 3.61, 46.94], [3.82, 4.91, 45.54], [1.29, 2.37, 45.54], [2.53, 1.14, 44.15], [0.06, 3.62, 44.15], [1.3, 4.92, 42.78], [3.83, 2.38, 42.78], [2.59, 3.68, 41.41], [-0.01, 1.07, 41.41], [1.29, 2.37, 40.02], [3.82, 4.91, 40.02], [-0.0, 3.68, 38.62], [2.6, 1.07, 38.62], [3.83, 2.38, 37.25], [1.29, 4.92, 37.25], [0.05, 1.14, 35.88], [2.53, 3.61, 35.88], [3.82, 4.91, 34.49], [1.29, 2.37, 34.49], [2.53, 1.14, 33.1], [0.06, 3.62, 33.1], [1.3, 4.92, 31.73], [3.82, 2.38, 31.72], [2.57, 3.68, 30.35], [0.02, 1.08, 30.37], [1.29, 2.38, 28.92], [3.84, 4.93, 28.99], [4.86, 3.54, 27.58], [2.69, 1.11, 27.58], [1.36, 4.68, 26.62]], "largest_force_eV_per_A": 0.071}, "notes_on_the_results": {"known_limit": "Our DFT code often warns that a k-mesh, which is shifted off Γ, lacks the crystal's symmetry. For 107 bulk crystals with that warning, the HSE06 gaps were within 0.1 eV of VASP's. Its effect on the slabs is untested. ", "warnings": ["ZrO₂'s bare levels, and so the dipole, are those of its partly filled plane, and may be far from a real surface's. So may the line-up, where the crystals hardly bond.", "Cu₂ZnGeS₄'s bare levels, and so the dipole, are those of its partly filled plane, and may be far from a real surface's. So may the line-up, where the crystals hardly bond."]}, "run_times": ["structure search with the learned potential PET-MAD and D3 (82 atoms): 154 s on 16 vCPUs (Intel Xeon).", "r²SCAN+rVV10 potentials and edges of a bulk crystal in our DFT code, 2 runs (8 to 12 atoms): 7 to 8 s each on 16 vCPUs (AMD EPYC, Intel Xeon).", "HSE06 band edges of a bulk crystal in our DFT code, 2 runs (8 to 12 atoms): 8 to 18 s each on 16 vCPUs (AMD EPYC).", "r²SCAN+rVV10 relaxation of a slab in our DFT code, 3 runs (40 to 82 atoms): 40 to 447 s each on 16 vCPUs (AMD EPYC, Intel Xeon).", "r²SCAN+rVV10 single point of a slab in our DFT code, 3 runs (40 to 82 atoms): 24 to 87 s each on 16 vCPUs (AMD EPYC)."]}